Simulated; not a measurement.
{"formula": "Ba2Bi2O7", "space_group": "Imma", "property": "surface energy and band edges", "of": {"face": "(1 0 1)", "terminations": ["half a plane of O, with 2 O at 0.45 Å and BaBi3 at 1.23 Å beneath it as cut", "half a plane of O, with 2 O at 0.32 Å and O at 0.78 Å beneath it as cut"]}, "method": {"name": "r²SCAN on a slab", "program": "dft"}, "notes": ["The cut leaves half of one plane on each side, and a face that ends in a whole plane can have very different values.", "The cut breaks 14.2 Ba–O (2.54 to 2.99 Å) and 6.3 Bi–O (2.03 to 2.17 Å) bonds per nm², for the two new faces together.", "The slab's two sides differ, so its energy and stress are their means, and any pair of numbers is in the order of the terminations.", "The slab is bare and stoichiometric. A learned potential (PET-OMat) chose its cut.", "The values leave out spin–orbit coupling."], "caution": "Some of these results are doubtful; see the notes after them.", "structure": {"cell": {"a": 8.011, "b": 11.038, "c": 8.175}, "sites": [["Ba", "4a", 0, 0, 0], ["Ba", "4c", 0.25, 0.25, 0.25], ["Bi", "4b", 0, 0, 0.5], ["Bi", "4d", 0.25, 0.25, 0.75], ["O", "4e", 0, 0.25, 0.8512], ["O", "8h", 0, 0.0915, 0.2851], ["O", "16j", 0.204, 0.1192, 0.5673]], "relaxed_in": "r²SCAN", "starting_structure": "a guess, made by putting other elements into another crystal's structure, and relaxing or resizing it with learned potentials", "slab": {"atoms": 66, "thickness_A": 17.2, "surface_cell": {"a": 7.95, "b": 7.95, "gamma": 92.1}}}, "values": {"mean_surface_energy_J_per_m2": null, "ionisation_energy_eV": null, "electron_affinity_eV": null}, "ground_state": {"method": "r²SCAN", "program": "dft", "energy_above_hull_meV_per_atom": 0, "magnetic_order": "none"}, "notes_on_the_results": {"notes": ["As cut, the slab seems to have an electric field inside, from a polar cut or from charge that passes between its sides, and it wasn't relaxed. Another termination of this face needn't have one. Such a field tilts a slab's levels, and makes its energy depend on its thickness. So its figures are unreliable, and none is given as a value.", "The remaining notes are on the crystal's structure and ground state.", "At its size, the gap in r²SCAN is typically 20 to 40% too narrow, by our tests, and can be under half the real one."], "on_the_method": {"known_error": "None applies, since it gives no value."}}, "run_times": {"this_property": ["The learned potential PET-OMat, first guess at the structure, which DFT may not use (22 atoms): 13 s on 4 vCPUs (Intel Xeon).", "The learned potential PET-OMat, screening and relaxations of candidate slabs, 5 runs (at most 128 atoms): from 92 s (1 face) to 9.1 min (12 faces) on 16 vCPUs, summing to 18 min.", "r²SCAN single point, 25 runs: from 32 s (44 atoms, 48 k-points) to 12 min (132 atoms, 28 k-points, cell with vacuum) on 16 vCPUs (AMD EPYC), summing to 84 min.", "r²SCAN single point, 5 runs (22 atoms): from 31 s (96 k-points) to 46 s (108 k-points) on 4 vCPUs (AMD EPYC), summing to 3.1 min.", "r²SCAN relaxation in a fixed cell, 3 runs (cell with vacuum): from 66 s (66 atoms, 6 k-points, 7 steps) to 8.5 min (110 atoms, 20 k-points, 9 steps) on 16 vCPUs, summing to 13 min.", "r²SCAN single point with band energies (110 atoms, 35 k-points, bands at 14 k-points, cell with vacuum): 6.8 min on 16 vCPUs (AMD EPYC).", "r²SCAN single point with band energies, 2 runs (22 atoms, bands at 1 k-point): 16 s (48 k-points) and 22 s (4×4×4 k-mesh) on 4 vCPUs (AMD EPYC).", "HSE06 single point with band energies (22 atoms, 48 k-points, bands at 3 k-points): 60 s on 16 vCPUs (AMD EPYC).", "Together these used 33 vCPU-hours.", "These runs were for 8 cuts of its faces together."]}}